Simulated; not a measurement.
{"series": "Adsorption of the dimethylaminosilanes on bare C54-TiSi₂(001)", "what_changes": "the number of amino groups", "about": "These values are gathered from the members' own records, and the series may have further members that aren't given here. A pair of members is compared in the methods that have both. The methods disagree on it if two put it in opposite orders, each by more than any stated margin, and it's otherwise too close to tell if one is within that margin. Signs are counted likewise. A percentage is null where the mean size is within the margin. Agreement between methods doesn't show that they're right.", "quantities": [{"quantity": "adsorption energy, in eV", "methods_and_checks": ["Plane-wave PAW DFT, with one adsorbate in a periodic slab's cell. A learned potential proposed the poses, r²SCAN+rVV10 relaxed the best, and the other functionals took its lowest structure, which they relaxed again on metals and left as it was elsewhere, so another form may be lower in them. Each value is for the lowest structure found in which the adsorbate stays whole, counted from the clean slab and the free adsorbate, and is negative for binding. A member that reacted in every start, or in effect in its lowest structure, is missing. Reactions weren't searched for and no barrier was calculated, so a member with no remark on a lower product may be only metastable too. Members can also differ in their cell, as each one's coverage shows, and unlike surfaces in their slab's thickness and in how fully they're ended."], "members": [{"member": "SiH4", "note": "0.6 per nm²; H bonded to the surface's Ti at 1.85 Å; counted from a metastable form of the clean slab; its class is unchecked against measurements; its own record has a doubt", "r²SCAN+rVV10": -1.02, "rev-vdW-DF2": -0.95, "optB88-vdW": -0.98, "RPBE": -0.37}, {"member": "SiH3(NMe2)", "note": "0.6 per nm²; N bonded to the surface's Ti at 2.21 Å; counted from a metastable form of the clean slab; its class is unchecked against measurements; its own record has a doubt", "r²SCAN+rVV10": -1.71, "rev-vdW-DF2": -1.64, "optB88-vdW": -1.7}, {"member": "SiH2(NMe2)2", "note": "0.6 per nm²; N bonded to the surface's Ti at 2.19 Å; counted from a metastable form of the clean slab; its class is unchecked against measurements", "r²SCAN+rVV10": -2.03, "rev-vdW-DF2": -1.98, "optB88-vdW": -1.98}, {"member": "SiH(NMe2)3", "note": "0.6 per nm²; H bonded to the surface's Ti at 2.02 Å; counted from a metastable form of the clean slab; its class is unchecked against measurements", "r²SCAN+rVV10": -1.31, "rev-vdW-DF2": -1.24, "optB88-vdW": -1.4}], "agreement": {"margin": 0.05, "all methods": {"on_each_member's_sign": {"agree": 4, "disagree": 0}, "on_each_pair's_order": {"agree": 6, "disagree": 0}}, "rev-vdW-DF2 against r²SCAN+rVV10": {"on_each_member's_sign": {"agree": 4, "disagree": 0}, "on_each_pair's_order": {"agree": 6, "disagree": 0}, "mean_difference": 0.065, "mean_absolute_difference_as_percent_of_the_mean_size": 4.3, "mean_absolute_difference_in_changes_between_members_as_percent_of_their_mean_size": 1.7}, "optB88-vdW against r²SCAN+rVV10": {"on_each_member's_sign": {"agree": 4, "disagree": 0}, "on_each_pair's_order": {"agree": 6, "disagree": 0}, "mean_difference": 0.0025, "mean_absolute_difference_as_percent_of_the_mean_size": 3.1, "mean_absolute_difference_in_changes_between_members_as_percent_of_their_mean_size": 13.1}}}]}